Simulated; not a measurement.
{"formula": "NbS4", "space_group": "C2/c", "property": "pair of antisites", "of": {"defect": "Nb and S on each other's sites", "charge": 0}, "method": {"name": "r²SCAN+rVV10 supercell, relaxed in a fixed cell", "program": "dft", "known_error": "It wasn't checked against measurement; in our tests larger cells changed it by up to 0.52 eV, and may change it by more where the two atoms aren't neighbours or leave their sites."}, "notes": ["Only the neutral defect was calculated, though in a crystal with a gap a charged one may cost less.", "An element's sites are numbered in the order in which the structure lists them."], "caution": "The crystal's structure or ground state is in some doubt; see the notes after the results.", "structure": {"cell": {"a": 13.261, "b": 10.491, "c": 7.012, "beta": 112.78}, "sites": [["Nb", "8f", 0.133, 0.2516, 0.3828], ["S", "8f", 0.0114, 0.1539, 0.019], ["S", "8f", 0.03, 0.3488, 0.0361], ["S", "8f", 0.2265, 0.3099, 0.7564], ["S", "8f", 0.2474, 0.4407, 0.5558]], "relaxed_in": "r²SCAN+rVV10", "starting_structure": "a guess, made by putting other elements into another crystal's structure, and relaxing or resizing it with learned potentials"}, "values": {"energy_to_exchange_two_nearby_atoms_eV": null}, "ground_state": {"method": "r²SCAN+rVV10", "program": "dft", "energy_above_hull_meV_per_atom": 16, "magnetic_order": "none"}, "notes_on_the_results": {"notes": ["Its energy isn't settled. A pair that lies 1.15 eV above the cheapest fails a check. Of the 28 atoms over 5.0 Å away, it moves 1 by more than the 0.5 Å that is allowed. The largest such move is S's 0.61 Å, so the supercell may be too small for it, or the crystal unstable. With both atoms back on their own sites, the supercell doesn't return to the crystal's state, but stays 1.53 eV above it. In a supercell of 60 atoms that repeats every 10.5 Å, the calculation gave 3.59 eV for the exchange of Nb–S1 (2.49 Å). The cell's net moment changed by 0.63 μB. A lone swap's energy in this crystal may be very different, so nothing here counts as a value. A learned potential (PET-OMat) gave DFT its first guess. Nb–S1 (2.64 Å), Nb–S3 (2.50 Å), Nb–S2 (2.50 Å), Nb–S3 (5.04 Å), Nb–S4 (4.55 Å) and Nb–S4 (4.88 Å) don't count, since on relaxing one of the two atoms goes back to its own site, or to another site of its element, or a like atom takes the site that it left. But the exchange of Nb–S1 (2.64 Å) then leaves another defect, with an atom of S 1.3 Å from the nearest S site. That takes only about 1.9 eV, on the relaxation's k-points and with no further check, so the crystal may disorder more easily than its swap suggests.", "The remaining notes are on the crystal's structure and ground state.", "Learned potentials relaxed some other structures of this formula and put them higher, and DFT didn't calculate them, so one may still be lower.", "At its size, the gap in r²SCAN+rVV10 is typically 20 to 40% too narrow, by our tests, and can be under half the real one."]}, "run_times": {"this_property": ["The learned potential PET-OMat, relaxations of a supercell with an antisite pair, 2 runs (60 atoms): 2.1 min (6 defect positions) and 2.1 min (9 defect positions) on 16 vCPUs.", "r²SCAN+rVV10 relaxation in a fixed cell, 25 runs (60 atoms, 6 k-points): from 34 s (6 steps) to 4.1 min (spin-polarised, 14 steps) on 16 vCPUs (AMD EPYC), summing to 37 min.", "r²SCAN+rVV10 single point, 26 runs: from 7 s (20 atoms, 48 k-points) to 1.9 min (60 atoms, 6 k-points, spin-polarised) on 16 vCPUs (AMD EPYC), summing to 18 min.", "r²SCAN+rVV10 single point (20 atoms, 18 k-points): 12 s on 4 vCPUs (AMD EPYC).", "Together these used 16 vCPU-hours.", "Its runs, timed or not, include those on the perfect crystal."]}}